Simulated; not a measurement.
{"material": "Fm-3m K₂SnCl₆(100) on I4/mmm Ba₄As₂O(001)", "family": "junctions of semiconductors and insulators", "design": {"substrate": "Ba4As2O", "film": "K2SnCl6", "fit": 1}, "method": "One abrupt interface between two stoichiometric slabs in vacuum, at 0 K, with the film strained to the substrate. Indices are on the axes of each space group's standard setting. Each crystal was relaxed beforehand in r²SCAN+rVV10 in VASP. The learned potential PET-MAD ranked its faces and endings, and with D3 chose the arrangement, and but for magnetic metals and some other magnets set the film's thinning and inner displacements and each slab's far face, which DFT holds as they are. r²SCAN+rVV10 in our DFT code (PAW, 480 eV, dipole correction) relaxed up to 6 Å on each side of the interface, and the same atoms of each slab alone, for up to three pairs of endings. The values are those of the pair with the highest work of separation less the cost of its two cuts, which is the potential's less what the bare slabs gain in DFT. Band edges are those of the unstrained bulk crystals in HSE06, plus any spin–orbit shift from r²SCAN in VASP, lined up by the atoms' potentials in each slab's middle, and followed to the interface along any field there.", "check_against_measurements": {"summary": "The valence offsets were compared with published measurements on 103 pairs, whatever face was measured, and the conduction offsets on 40, many of them derived from measured gaps. They were 0.91 and 0.93 eV off (root mean square). Half of the valence offsets were within 0.38 eV, but 19 missed by over 1 eV, and the worst by 3.9 eV. Sorted afterwards, those with a face that is said to be made neutral by a partly filled plane, or with a warning of a field, did no better than predicting no change, and those with a gap of over 6 eV were about 1.2 eV off. The work and the dipole are unchecked. About a fifth of the library was added after this comparison: most of its magnets, ordered alloys and semimetals, every crystal of over 24 atoms, and those with Pr, Nd or a noble gas.", "properties": {"valence offset": {"bar": "missed, with a mean error in a change of 0.92 eV, against a bar of 0.35 and 1.76 for predicting no change", "least_change_taken_as_resolved": "0.95 eV"}, "conduction offset": {"bar": "missed, with a mean error in a change of 0.70 eV, against a bar of 0.35 and 1.42 for predicting no change", "least_change_taken_as_resolved": "0.95 eV"}}}, "known_limit": "Our DFT code often warns that a k-mesh, which is shifted off Γ, lacks the crystal's symmetry. For 107 bulk crystals with that warning, the HSE06 gaps were within 0.1 eV of VASP's. Its effect on the slabs is untested.", "warnings": ["Nothing tests how far the two crystals would react in time, or whether this interface could be grown. Other faces, endings or oxygen contents can give very different values."], "caution": "Some of these results are doubtful; see the notes after them.", "substrate": {"formula": "Ba4As2O", "space_group": "I4/mmm", "lattice_lengths_A": [5.136, 5.136, 17.242], "face": "(001)", "cells_in_the_ending": 1, "outer_planes_before_relaxing": "Ba, As at 0.7 Å", "on_the_relaxed_bare_face": "each element's outermost atom lies at a depth of 0.0 Å for Ba, 0.6 Å for As and 2.5 Å for O", "hse06_gap_eV": 1.13, "r2scan_rvv10_gap_without_spin_orbit_coupling_eV": 0.94, "spin_orbit_coupling_included": true, "bare_ionisation_energy_eV": 3.37, "bare_electron_affinity_eV": 2.24}, "film": {"formula": "K2SnCl6", "space_group": "Fm-3m", "lattice_lengths_A": [9.881, 9.881, 9.881], "face": "(100)", "cells_in_the_ending": 1, "outer_planes_before_relaxing": "KCl, SnCl₄ at 2.5 Å (the cut goes through a plane of K₂Cl₂, and leaves it partly filled, with KCl)", "on_the_relaxed_bare_face": "each element's outermost atom lies at a depth of 0.0 Å for Cl, 0.7 Å for K and 2.4 Å for Sn", "note": "The lattice lengths are the unstrained crystal's, and the bare levels the strained film's.", "hse06_gap_eV": 3.7, "r2scan_rvv10_gap_without_spin_orbit_coupling_eV": 2.86, "spin_orbit_coupling_included": true, "bare_ionisation_energy_eV": 7.13, "bare_electron_affinity_eV": 3.43}, "fit": "1 cell of K₂SnCl₆(100) on 2 of Ba₄As₂O(001), with [01-1] along [1-10], in 52.8 Å² and 78 atoms; the film is strained by +4.0% and +4.0% in the plane and −3.6% along its normal", "values": {"valence_offset_eV": -3.89, "conduction_offset_eV": -1.33, "work_of_separation_J_per_m2": 0.93, "shortest_distance_across_A": 2.98, "interface_dipole_eV": -0.14, "alignment": "a broken gap (type III), with the lower conduction edge in K₂SnCl₆ and the higher valence edge in Ba₄As₂O"}, "standard_errors": {"valence_offset_eV": 0.2, "conduction_offset_eV": 0.2, "interface_dipole_eV": 0.2}, "definitions": {"valence_offset_eV": "The film's valence edge less the substrate's.", "conduction_offset_eV": "The film's conduction edge less the substrate's.", "work_of_separation_J_per_m2": "The energy to part the interface into two relaxed slabs, with the film still strained.", "shortest_distance_across_A": "The shortest distance between an atom of the substrate and one of the film.", "interface_dipole_eV": "How far joining raises the film's levels against the substrate's, from where a common vacuum level puts them.", "standard_errors": "Rough allowances for tied endings, a field in a slab, charge in r²SCAN's bands or a semimetal's gap on the k-mesh. They aren't statistical, and leave out the method's own error."}, "search": ["the learned potential PET-MAD, with D3's dispersion, relaxed 32 placings, and has a work of separation of 0.52 J/m² for this one", "Ba₄As₂O ends, before relaxing and in one cell of its face, in Ba, As at 0.7 Å", "K₂SnCl₆ ends, before relaxing and in one cell of its face, in KCl, SnCl₄ at 2.5 Å (the cut goes through a plane of K₂Cl₂, and leaves it partly filled, with KCl)"], "other_endings": [], "bonding": "shortest distance across 2.98 Å (Cl–Ba, the film's atom first); contacts within 1.17 times their covalent radii and 0.7 Å of both atoms' shortest: Cl–Ba 11.4 per nm² at 2.98–3.10 Å", "structure": {"cell_A": [[5.136, 5.136, 0.0], [-5.136, 5.136, 0.0], [0.0, 0.0, 60.48]], "symbols": "Ba As Ba Ba O As Ba Ba As Ba Ba O As Ba Ba As Ba Ba O As Ba Ba As Ba Ba O As Ba Ba As Ba Ba O As Ba Ba As Ba Ba O As Ba K Cl Sn Cl Cl Cl Cl Cl K K Cl Sn Cl Cl Cl Cl Cl K K Cl Sn Cl Cl Cl Cl Cl K K Cl Sn Cl Cl Cl Cl Cl K", "substrate_atoms": 42, "positions_from_the_learned_potential_A": [[0.0, 0.01, 7.69], [2.56, 2.57, 8.43], [-2.57, 5.14, 10.67], [-0.0, 2.57, 10.67], [0.0, 0.0, 10.26], [2.57, 2.57, 13.16], [0.0, 0.0, 13.84], [2.57, 2.57, 16.42], [0.0, 0.0, 17.1], [0.0, 2.57, 19.44], [-2.57, 5.14, 19.44], [2.57, 2.57, 19.44], [0.0, 0.0, 21.78], [2.57, 2.57, 22.46], [0.0, 0.0, 25.04], [2.57, 2.57, 25.72], [-2.58, 5.29, 28.13], [-0.18, 2.56, 28.35], [0.01, 10.24, 28.63], [-2.56, 7.65, 30.31], [0.13, 10.1, 31.26], [0.0, 5.15, 7.69], [2.56, 7.7, 8.43], [2.57, 5.14, 10.67], [-0.0, 7.71, 10.67], [0.0, 5.14, 10.26], [-2.57, 2.57, 13.16], [0.0, 5.14, 13.84], [-2.57, 2.57, 16.42], [0.0, 5.14, 17.1], [0.0, 7.7, 19.44], [2.57, 5.14, 19.44], [-2.57, 2.57, 19.44], [0.0, 5.14, 21.78], [-2.57, 2.57, 22.46], [0.0, 5.14, 25.04], [-2.57, 2.57, 25.72], [2.55, 4.97, 28.29], [0.16, 7.69, 28.16], [-0.03, 5.14, 28.5], [2.52, 7.7, 30.52], [-0.2, 5.32, 31.27], [1.12, 3.66, 52.12], [3.66, 6.2, 52.79], [3.69, 6.21, 50.35], [-1.42, 3.53, 50.31], [3.65, 3.75, 50.3], [1.23, 6.2, 50.29], [1.0, 1.08, 50.33], [3.7, 6.21, 47.92], [1.11, 8.78, 47.97], [1.11, 3.64, 47.82], [-1.46, 6.21, 47.94], [-1.45, 6.21, 45.51], [-1.42, 8.67, 45.51], [-1.48, 3.75, 45.51], [-3.91, 6.24, 45.51], [1.01, 6.18, 45.51], [-1.45, 6.21, 43.09], [1.11, 3.64, 43.13], [1.11, 8.78, 43.13], [3.68, 6.21, 43.17], [3.69, 6.21, 40.75], [-1.42, 3.53, 40.75], [3.65, 3.75, 40.75], [1.23, 6.24, 40.75], [1.01, 1.04, 40.75], [3.85, 6.16, 38.29], [0.81, 8.79, 38.66], [0.92, 3.71, 38.63], [-1.82, 4.3, 36.93], [-1.06, 6.06, 35.37], [-2.12, 7.93, 36.53], [0.23, 4.2, 34.14], [-3.0, 5.51, 33.85], [1.02, 6.36, 36.67], [-0.17, 7.62, 33.56], [-2.31, 2.37, 34.28]], "relaxed_positions_A": [[0.0, 0.01, 7.69], [2.56, 2.57, 8.43], [-2.57, 5.14, 10.67], [-0.0, 2.57, 10.67], [0.0, 0.0, 10.26], [2.57, 2.57, 13.16], [0.0, 0.0, 13.84], [2.57, 2.57, 16.42], [0.0, 0.0, 17.1], [0.0, 2.57, 19.44], [-2.57, 5.14, 19.44], [2.57, 2.57, 19.44], [0.0, 0.0, 21.78], [2.57, 2.57, 22.46], [0.0, 0.0, 25.04], [2.57, 2.57, 25.72], [-2.53, 5.25, 28.14], [0.06, 2.61, 28.06], [0.02, 10.29, 27.57], [-2.49, 7.9, 30.36], [0.3, 9.07, 32.22], [0.0, 5.15, 7.69], [2.56, 7.7, 8.43], [2.57, 5.14, 10.67], [-0.0, 7.71, 10.67], [0.0, 5.14, 10.26], [-2.57, 2.57, 13.16], [0.0, 5.14, 13.84], [-2.57, 2.57, 16.42], [0.0, 5.14, 17.1], [0.0, 7.7, 19.44], [2.57, 5.14, 19.44], [-2.57, 2.57, 19.44], [0.0, 5.14, 21.78], [-2.57, 2.57, 22.46], [0.0, 5.14, 25.04], [-2.57, 2.57, 25.72], [2.6, 5.23, 28.17], [0.03, 7.75, 28.08], [0.02, 5.16, 27.57], [2.65, 7.9, 30.2], [-0.03, 3.77, 32.24], [0.24, 4.49, 52.67], [2.77, 7.03, 53.34], [2.8, 7.04, 50.9], [-2.3, 4.36, 50.87], [2.77, 4.59, 50.85], [0.35, 7.04, 50.84], [0.12, 1.92, 50.88], [2.82, 7.05, 48.47], [0.23, 9.62, 48.52], [0.23, 4.47, 48.37], [-2.34, 7.05, 48.49], [-2.33, 7.05, 46.06], [-2.3, 9.5, 46.06], [-2.37, 4.59, 46.07], [-4.79, 7.07, 46.06], [0.13, 7.02, 46.07], [-2.33, 7.05, 43.65], [0.23, 4.48, 43.68], [0.23, 9.61, 43.68], [2.8, 7.05, 43.72], [2.8, 7.05, 41.3], [-2.3, 4.37, 41.3], [2.77, 4.59, 41.31], [0.34, 7.07, 41.3], [0.13, 1.88, 41.31], [2.93, 7.05, 38.87], [-0.35, 9.39, 38.91], [-0.14, 4.54, 38.95], [-3.07, 5.32, 37.44], [-2.24, 6.86, 35.61], [-2.95, 9.05, 37.04], [-0.08, 1.3, 33.98], [-2.38, 4.27, 34.1], [-0.11, 6.97, 37.08], [0.51, 6.42, 33.56], [-2.54, 1.71, 35.72]], "largest_force_eV_per_A": 0.036}, "notes_on_the_results": {"warnings": ["The slab of Ba₄As₂O carries a field, by which its levels are put 0.54 eV higher at the interface than in its middle. The values are less sure for that.", "K₂SnCl₆'s bare levels, and so the dipole, are those of its partly filled plane, and may be far from a real surface's. So may the line-up, where the crystals hardly bond.", "In r²SCAN's narrower gaps the two crystals' bands overlap, so charge that passes between them may make the offsets too small.", "The joined cell has rearranged, moving an atom of Ba in Ba₄As₂O by 1.8 Å and an atom of Cl in K₂SnCl₆ by 4.8 Å, and another search could end elsewhere.", "The crystals have begun to react or mix, and the values include that. These atoms have lost at least half of their shortest bonds to their own crystal, and are bonded to the other: 2 Ba of Ba₄As₂O (from O to Cl) and 2 Cl of K₂SnCl₆ (from Sn to Ba)."]}, "run_times": ["structure search with the learned potential PET-MAD and D3 (78 atoms): 189 s on 16 vCPUs (AMD EPYC).", "r²SCAN+rVV10 potentials and edges of a bulk crystal in our DFT code, 2 runs (7 to 9 atoms): 5 to 6 s each on 16 vCPUs (AMD EPYC).", "HSE06 band edges of a bulk crystal in our DFT code, 2 runs (7 to 9 atoms): 8 to 10 s each on 16 vCPUs (AMD EPYC).", "r²SCAN+rVV10 relaxation of a slab in our DFT code, 5 runs (36 to 78 atoms): 24 to 660 s each on 16 vCPUs (Intel Xeon).", "r²SCAN+rVV10 single point of a slab in our DFT code, 3 runs (36 to 78 atoms): 30 to 177 s each on 16 vCPUs (Intel Xeon)."]}